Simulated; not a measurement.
{"formula": "Ra2CdAs2", "space_group": "Cmc2_1", "property": "band gap", "method": {"name": "HSE06, without phonons or spin–orbit coupling, but for the values that name the coupling", "program": "dft", "known_error": "In our tests on 27 semiconductors to which it gave under 1 eV, HSE06 missed the measured gap by 0.2 eV on average."}, "notes": ["The change that spin–orbit coupling makes to the gap is from HSE06 made self-consistent with it.", "In our tests on 16 gaps under 4 eV, HSE06 with the coupling was 0.2 eV narrower than measured on average, and it can be 1 eV narrower in an ionic crystal.", "The remaining notes are on the crystal's structure and ground state.", "Nearly all the compounds of Ra from which the hull is built are copies of like elements' compounds, so a missing competing phase is likelier than usual."], "values": {"band_gap_eV": 0.73, "gap_type": "direct", "valence_top_at": "Γ", "conduction_bottom_at": "Γ", "least_direct_gap_eV": 0.73, "band_gap_with_spin_orbit_eV": 0.65, "least_direct_gap_with_spin_orbit_eV": 0.65}, "structure": {"cell": {"a": 4.677, "b": 17.753, "c": 8.344}, "sites": [["Ra", "4a", 0, 0.0402, 0], ["Ra", "4a", 0, 0.2043, 0.3337], ["Cd", "4a", 0, 0.4064, 0.1445], ["As", "4a", 0, 0.169, 0.7199], ["As", "4a", 0, 0.441, 0.8028]], "relaxed_in": "r²SCAN+rVV10", "starting_structure": "a guess, made by putting other elements into another crystal's structure, with its cell estimated from like compounds, by learned potentials and a fit to DFT's volumes"}, "ground_state": {"method": "r²SCAN+rVV10", "program": "dft", "energy_above_hull_meV_per_atom": 0, "band_gap_eV": 0.46, "band_gap_with_spin_orbit_eV": 0.41, "magnetic_order": "none"}, "run_times": {"this_property": ["HSE06 single point, 2 runs (10 atoms): 32 s (12 k-points) and 73 s (48 k-points) on 16 vCPUs (Intel Xeon).", "HSE06+SOC single point (10 atoms, 12 k-points): 5.5 min on 32 vCPUs (Intel Xeon).", "Together these used 3.4 vCPU-hours."]}}